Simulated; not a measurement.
{"formula": "BaLa2Ge2S8", "space_group": "Cc", "property": "effective masses", "method": {"name": "r²SCAN+rVV10 without spin–orbit coupling or phonons, as the bare bands' conductivity masses, averaged over each edge's carriers at 300 K", "program": "The DFT code and BoltzTraP2 26.3.1", "known_error": "We have no test on bands as narrow as its holes', whose masses depend strongly on the functional, and whose real carriers often hop as small polarons, while in our tests the electrons' masses of 12 semiconductors were 8% off HSE06's."}, "notes": ["A carrier's mass is the harmonic mean over directions.", "The distance to the next band is the least at one k-point, among the states within 0.1 eV of the edge.", "Coordinates of k are in the reciprocal axes of the conventional cell.", "The remaining notes are on the crystal's structure and ground state.", "The gap in r²SCAN+rVV10 is typically 20 to 30% too narrow, by our tests."], "caution": "Some of these results are doubtful; see the notes after them.", "structure": {"cell": {"a": 15.631, "b": 9.332, "c": 10.44, "beta": 118.52}, "sites": [["Ba", "4a", 0, 0.0735, 0], ["La", "4a", 0.1746, 0.4432, 0.4849], ["La", "4a", 0.3308, 0.0963, 0.9884], ["Ge", "4a", 0.0888, 0.2669, 0.7224], ["Ge", "4a", 0.2599, 0.2366, 0.2578], ["S", "4a", 0.0034, 0.4057, 0.7897], ["S", "4a", 0.0091, 0.2712, 0.4793], ["S", "4a", 0.1091, 0.0548, 0.8222], ["S", "4a", 0.1165, 0.3358, 0.1798], ["S", "4a", 0.2393, 0.3506, 0.796], ["S", "4a", 0.2626, 0.0134, 0.19], ["S", "4a", 0.33, 0.2366, 0.5006], ["S", "4a", 0.3367, 0.3661, 0.1636]], "relaxed_in": "r²SCAN+rVV10", "starting_structure": "a guess, made by putting other elements into another crystal's structure, and relaxing or resizing it with learned potentials"}, "values": {"electron_mass_mₑ": 1.5, "electron_masses_by_direction_mₑ": {"at 4° from the normal to the ab plane": 0.74, "along b": 2.9, "at 4° from a": 3.5}, "electron_density_of_states_mass_mₑ": 2.6, "effective_density_of_conduction_states_at_300_K_per_cm3": 1.1e+20, "conduction_bottom_at": "near k = (0.87, 0, −0.29)", "distance_to_the_next_conduction_band_eV": 0.0, "hole_mass_mₑ": 4.6, "hole_masses_by_direction_mₑ": {"at 9° from a": 3.0, "along b": 4.3, "at 9° from the normal to the ab plane": 12}, "hole_density_of_states_mass_mₑ": 9.9, "effective_density_of_valence_states_at_300_K_per_cm3": 7.8e+20, "valence_top_at": "zone-boundary point k = (0.5, 0.5, 0)", "distance_to_the_next_valence_band_eV": 0.0}, "ground_state": {"method": "r²SCAN+rVV10", "program": "dft", "energy_above_hull_meV_per_atom": 0, "magnetic_order": "none"}, "notes_on_the_results": {"notes": ["HSE06 puts the valence top near k = (0, 0.29, 0), so the holes' masses may differ from these."]}, "run_times": {"this_property": ["r²SCAN+rVV10 single point with band energies, 7 runs (26 atoms, 16 k-points): from 12 s (bands at 2 k-points) to 4.6 min (bands at 320 k-points) on 16 vCPUs (AMD EPYC), summing to 15 min.", "BoltzTraP2, band interpolation and Boltzmann transport (26 atoms, 10 bands, 536 irreducible k-points): 11 s on 4 vCPUs (AMD EPYC).", "Together these used 4.0 vCPU-hours."]}}